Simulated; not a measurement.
{"material": "Fm-3m Na₂Te(111) on P2₁/m TiS₃(001)", "family": "junctions of semiconductors and insulators", "design": {"substrate": "TiS3", "film": "Na2Te", "fit": 1}, "method": "One abrupt interface between two stoichiometric slabs in vacuum, at 0 K, with the film strained to the substrate. Indices are on the axes of each space group's standard setting. Each crystal was relaxed beforehand in r²SCAN+rVV10 in VASP. The learned potential PET-MAD ranked its faces and endings, and with D3 chose the arrangement, and but for magnetic metals and some other magnets set the film's thinning and inner displacements and each slab's far face, which DFT holds as they are. r²SCAN+rVV10 in our DFT code (PAW, 480 eV, dipole correction) relaxed up to 6 Å on each side of the interface, and the same atoms of each slab alone, for up to three pairs of endings. The values are those of the pair with the highest work of separation less the cost of its two cuts, which is the potential's less what the bare slabs gain in DFT. Band edges are those of the unstrained bulk crystals in HSE06, plus any spin–orbit shift from r²SCAN in VASP, lined up by the atoms' potentials in each slab's middle, and followed to the interface along any field there.", "check_against_measurements": {"summary": "The valence offsets were compared with published measurements on 103 pairs, whatever face was measured, and the conduction offsets on 40, many of them derived from measured gaps. They were 0.91 and 0.93 eV off (root mean square). Half of the valence offsets were within 0.38 eV, but 19 missed by over 1 eV, and the worst by 3.9 eV. Sorted afterwards, those with a face that is said to be made neutral by a partly filled plane, or with a warning of a field, did no better than predicting no change, and those with a gap of over 6 eV were about 1.2 eV off. The work and the dipole are unchecked. About a fifth of the library was added after this comparison: most of its magnets, ordered alloys and semimetals, every crystal of over 24 atoms, and those with Pr, Nd or a noble gas.", "properties": {"valence offset": {"bar": "missed, with a mean error in a change of 0.92 eV, against a bar of 0.35 and 1.76 for predicting no change", "least_change_taken_as_resolved": "0.95 eV"}, "conduction offset": {"bar": "missed, with a mean error in a change of 0.70 eV, against a bar of 0.35 and 1.42 for predicting no change", "least_change_taken_as_resolved": "0.95 eV"}}}, "known_limit": "Our DFT code often warns that a k-mesh, which is shifted off Γ, lacks the crystal's symmetry. For 107 bulk crystals with that warning, the HSE06 gaps were within 0.1 eV of VASP's. Its effect on the slabs is untested.", "warnings": ["Nothing tests how far the two crystals would react in time, or whether this interface could be grown. Other faces, endings or oxygen contents can give very different values."], "caution": "Some of these results are doubtful; see the notes after them.", "substrate": {"formula": "TiS3", "space_group": "P2_1/m", "lattice_lengths_A": [4.988, 3.403, 8.81], "face": "(001)", "cells_in_the_ending": 1, "outer_planes_before_relaxing": "S₂, Ti at 1.5 Å, S at 2.4 Å", "on_the_relaxed_bare_face": "each element's outermost atom lies at a depth of 0.0 Å for S and 1.5 Å for Ti", "hse06_gap_eV": 1.09, "r2scan_rvv10_gap_without_spin_orbit_coupling_eV": 0.49, "spin_orbit_coupling_included": false, "bare_ionisation_energy_eV": 5.85, "bare_electron_affinity_eV": 4.76}, "film": {"formula": "Na2Te", "space_group": "Fm-3m", "lattice_lengths_A": [7.223, 7.223, 7.223], "face": "(111)", "cells_in_the_ending": 1, "outer_planes_before_relaxing": "Na, Te at 1.0 Å, Na at 2.1 Å", "on_the_relaxed_bare_face": "each element's outermost atom lies at a depth of 0.0 Å for Na and 1.0 Å for Te", "note": "The lattice lengths are the unstrained crystal's, and the bare levels the strained film's.", "hse06_gap_eV": 2.72, "r2scan_rvv10_gap_without_spin_orbit_coupling_eV": 2.66, "spin_orbit_coupling_included": true, "bare_ionisation_energy_eV": 4.07, "bare_electron_affinity_eV": 1.35}, "fit": "4 cells of Na₂Te(111) on 5 of TiS₃(001), with [10-1] along [100], in 84.9 Å² and 180 atoms; the film is strained by −2.4% and −3.8% in the plane and +2.1% along its normal", "values": {"valence_offset_eV": 0.66, "conduction_offset_eV": 2.3, "work_of_separation_J_per_m2": 0.31, "shortest_distance_across_A": 2.87, "interface_dipole_eV": -1.12, "alignment": "staggered (type II), with the lower conduction edge in TiS₃ and the higher valence edge in Na₂Te"}, "standard_errors": {"valence_offset_eV": 0.2, "conduction_offset_eV": 0.2, "interface_dipole_eV": 0.2}, "definitions": {"valence_offset_eV": "The film's valence edge less the substrate's.", "conduction_offset_eV": "The film's conduction edge less the substrate's.", "work_of_separation_J_per_m2": "The energy to part the interface into two relaxed slabs, with the film still strained.", "shortest_distance_across_A": "The shortest distance between an atom of the substrate and one of the film.", "interface_dipole_eV": "How far joining raises the film's levels against the substrate's, from where a common vacuum level puts them.", "standard_errors": "Rough allowances for tied endings, a field in a slab, charge in r²SCAN's bands or a semimetal's gap on the k-mesh. They aren't statistical, and leave out the method's own error."}, "search": ["the learned potential PET-MAD, with D3's dispersion, relaxed 32 placings, and has a work of separation of 0.43 J/m² for this one", "TiS₃ ends, before relaxing and in one cell of its face, in S₂, Ti at 1.5 Å, S at 2.4 Å", "Na₂Te ends, before relaxing and in one cell of its face, in Na, Te at 1.0 Å, Na at 2.1 Å"], "other_endings": [], "bonding": "shortest distance across 2.87 Å (Na–S, the film's atom first); contacts within 1.17 times their covalent radii and 0.7 Å of both atoms' shortest: Na–S 4.7 per nm² at 2.87–3.00 Å", "structure": {"cell_A": [[0.0, 4.988, 0.0], [-17.014, 0.0, 0.0], [0.0, 0.0, 60.48]], "symbols": "S S Ti S S Ti S S S S Ti S S Ti S S S S Ti S S Ti S S S S Ti S S Ti S S S S Ti S S Ti S S S S Ti S S Ti S S S S Ti S S Ti S S S S Ti S S Ti S S S S Ti S S Ti S S S S Ti S S Ti S S S S Ti S S Ti S S S S Ti S S Ti S S S S Ti S S Ti S S S S Ti S S Ti S S S S Ti S S Ti S S Na Te Na Na Te Na Na Te Na Na Te Na Na Te Na Na Te Na Na Te Na Na Te Na Na Te Na Na Te Na Na Te Na Na Te Na Na Te Na Na Te Na Na Te Na Na Te Na Na Te Na Na Te Na Na Te Na Na Te Na", "substrate_atoms": 120, "positions_from_the_learned_potential_A": [[-12.76, 4.88, 7.69], [-12.77, 1.92, 7.7], [-11.06, 0.9, 9.19], [-11.06, 3.4, 10.09], [-12.76, 0.9, 10.96], [-12.76, 3.39, 11.85], [-11.06, 2.37, 13.34], [-11.06, 4.4, 13.37], [-12.76, 1.03, 16.4], [-12.76, 3.06, 16.43], [-11.06, 2.03, 17.92], [-11.06, 4.53, 18.82], [-12.76, 2.03, 19.69], [-12.76, 4.53, 20.59], [-11.06, 3.51, 22.08], [-11.06, 0.55, 22.11], [-12.76, 2.17, 25.14], [-12.76, 4.2, 25.17], [-11.06, 3.17, 26.66], [-11.06, 0.68, 27.56], [-12.76, 3.16, 28.42], [-12.77, 0.68, 29.32], [-11.07, 4.65, 30.83], [-11.05, 1.7, 30.82], [-9.35, 4.88, 7.69], [-9.36, 1.92, 7.7], [-7.66, 0.9, 9.19], [-7.66, 3.4, 10.09], [-9.36, 0.9, 10.96], [-9.36, 3.39, 11.85], [-7.66, 2.37, 13.34], [-7.66, 4.4, 13.37], [-9.36, 1.03, 16.4], [-9.36, 3.06, 16.43], [-7.66, 2.03, 17.92], [-7.66, 4.53, 18.82], [-9.36, 2.03, 19.69], [-9.36, 4.53, 20.59], [-7.66, 3.51, 22.08], [-7.66, 0.55, 22.11], [-9.36, 2.17, 25.14], [-9.36, 4.2, 25.17], [-7.66, 3.17, 26.66], [-7.66, 0.68, 27.55], [-9.36, 3.17, 28.42], [-9.36, 0.68, 29.31], [-7.65, 4.64, 30.79], [-7.65, 1.69, 30.82], [-5.95, 4.88, 7.69], [-5.96, 1.92, 7.7], [-4.25, 0.9, 9.19], [-4.25, 3.4, 10.09], [-5.95, 0.9, 10.96], [-5.96, 3.39, 11.85], [-4.25, 2.37, 13.34], [-4.25, 4.4, 13.37], [-5.96, 1.03, 16.4], [-5.96, 3.06, 16.43], [-4.25, 2.03, 17.92], [-4.25, 4.53, 18.82], [-5.96, 2.03, 19.69], [-5.96, 4.53, 20.59], [-4.25, 3.51, 22.08], [-4.25, 0.55, 22.11], [-5.96, 2.17, 25.14], [-5.96, 4.2, 25.17], [-4.25, 3.17, 26.66], [-4.25, 0.67, 27.55], [-5.95, 3.17, 28.42], [-5.95, 0.68, 29.3], [-4.24, 4.68, 30.86], [-4.25, 1.73, 30.75], [-2.55, 4.88, 7.69], [-2.56, 1.92, 7.7], [-0.85, 0.9, 9.19], [-0.85, 3.4, 10.09], [-2.55, 0.9, 10.96], [-2.55, 3.39, 11.85], [-0.85, 2.37, 13.34], [-0.85, 4.4, 13.37], [-2.55, 1.03, 16.4], [-2.55, 3.06, 16.43], [-0.85, 2.03, 17.92], [-0.85, 4.53, 18.82], [-2.55, 2.03, 19.69], [-2.55, 4.53, 20.59], [-0.85, 3.51, 22.08], [-0.85, 0.55, 22.11], [-2.55, 2.17, 25.14], [-2.55, 4.2, 25.17], [-0.85, 3.17, 26.66], [-0.84, 0.69, 27.54], [-2.55, 3.17, 28.41], [-2.54, 0.68, 29.3], [-0.86, 4.59, 30.73], [-0.85, 1.64, 30.87], [-16.16, 4.88, 7.69], [-16.17, 1.92, 7.7], [-14.46, 0.9, 9.19], [-14.46, 3.4, 10.09], [-16.16, 0.9, 10.96], [-16.16, 3.39, 11.85], [-14.46, 2.37, 13.34], [-14.46, 4.4, 13.37], [-16.16, 1.03, 16.4], [-16.16, 3.06, 16.43], [-14.46, 2.03, 17.92], [-14.46, 4.53, 18.82], [-16.16, 2.03, 19.69], [-16.16, 4.53, 20.59], [-14.46, 3.51, 22.08], [-14.46, 0.55, 22.11], [-16.16, 2.17, 25.14], [-16.16, 4.2, 25.17], [-14.46, 3.17, 26.66], [-14.46, 0.67, 27.55], [-16.16, 3.16, 28.42], [-16.16, 0.67, 29.3], [-14.47, 4.67, 30.88], [-14.47, 1.71, 30.78], [-7.9, 1.63, 52.79], [-6.49, 4.12, 51.81], [-9.33, 4.12, 50.66], [-6.49, 4.12, 48.63], [-9.33, 4.12, 47.53], [-7.93, 1.62, 46.42], [-9.32, 4.12, 44.37], [-7.92, 1.63, 43.27], [-6.51, 4.12, 42.16], [-7.9, 1.63, 40.11], [-6.5, 4.12, 39.01], [-9.35, 4.12, 37.85], [-6.51, 4.11, 35.82], [-9.37, 4.12, 34.76], [-7.95, 1.65, 33.68], [-3.64, 4.12, 52.79], [-2.23, 1.63, 51.81], [-5.08, 1.63, 50.66], [-2.23, 1.62, 48.63], [-5.08, 1.63, 47.53], [-3.67, 4.12, 46.42], [-5.07, 1.63, 44.37], [-3.66, 4.12, 43.27], [-2.26, 1.62, 42.16], [-3.65, 4.12, 40.11], [-2.24, 1.63, 39.01], [-5.09, 1.62, 37.86], [-2.22, 1.63, 35.79], [-5.1, 1.61, 34.8], [-3.69, 4.08, 33.65], [-16.4, 1.63, 52.79], [-14.99, 4.12, 51.81], [-0.83, 4.12, 50.66], [-15.0, 4.12, 48.63], [-0.83, 4.12, 47.53], [-16.43, 1.62, 46.42], [-0.82, 4.12, 44.37], [-16.42, 1.63, 43.27], [-15.02, 4.12, 42.16], [-16.41, 1.63, 40.11], [-15.0, 4.12, 39.01], [-0.84, 4.12, 37.84], [-14.99, 4.12, 35.79], [-0.82, 4.13, 34.75], [-16.44, 1.66, 33.53], [-12.15, 4.12, 52.79], [-10.74, 1.63, 51.81], [-13.59, 1.63, 50.66], [-10.74, 1.62, 48.63], [-13.59, 1.63, 47.53], [-12.18, 4.12, 46.42], [-13.58, 1.63, 44.37], [-12.17, 4.12, 43.27], [-10.76, 1.62, 42.16], [-12.16, 4.12, 40.11], [-10.75, 1.63, 39.01], [-13.61, 1.62, 37.84], [-10.77, 1.63, 35.8], [-13.59, 1.62, 34.75], [-12.22, 4.1, 33.52]], "relaxed_positions_A": [[-12.76, 4.88, 7.69], [-12.77, 1.92, 7.7], [-11.06, 0.9, 9.19], [-11.06, 3.4, 10.09], [-12.76, 0.9, 10.96], [-12.76, 3.39, 11.85], [-11.06, 2.37, 13.34], [-11.06, 4.4, 13.37], [-12.76, 1.03, 16.4], [-12.76, 3.06, 16.43], [-11.06, 2.03, 17.92], [-11.06, 4.53, 18.82], [-12.76, 2.03, 19.69], [-12.76, 4.53, 20.59], [-11.06, 3.51, 22.08], [-11.06, 0.55, 22.11], [-12.76, 2.17, 25.14], [-12.76, 4.2, 25.17], [-11.06, 3.17, 26.66], [-11.06, 0.68, 27.56], [-12.76, 3.17, 28.43], [-12.77, 0.68, 29.33], [-11.06, 4.64, 30.83], [-11.06, 1.7, 30.85], [-9.35, 4.88, 7.69], [-9.36, 1.92, 7.7], [-7.66, 0.9, 9.19], [-7.66, 3.4, 10.09], [-9.36, 0.9, 10.96], [-9.36, 3.39, 11.85], [-7.66, 2.37, 13.34], [-7.66, 4.4, 13.37], [-9.36, 1.03, 16.4], [-9.36, 3.06, 16.43], [-7.66, 2.03, 17.92], [-7.66, 4.53, 18.82], [-9.36, 2.03, 19.69], [-9.36, 4.53, 20.59], [-7.66, 3.51, 22.08], [-7.66, 0.55, 22.11], [-9.36, 2.17, 25.14], [-9.36, 4.2, 25.17], [-7.66, 3.17, 26.66], [-7.66, 0.69, 27.55], [-9.36, 3.17, 28.43], [-9.36, 0.68, 29.32], [-7.65, 4.64, 30.81], [-7.65, 1.7, 30.83], [-5.95, 4.88, 7.69], [-5.96, 1.92, 7.7], [-4.25, 0.9, 9.19], [-4.25, 3.4, 10.09], [-5.95, 0.9, 10.96], [-5.96, 3.39, 11.85], [-4.25, 2.37, 13.34], [-4.25, 4.4, 13.37], [-5.96, 1.03, 16.4], [-5.96, 3.06, 16.43], [-4.25, 2.03, 17.92], [-4.25, 4.53, 18.82], [-5.96, 2.03, 19.69], [-5.96, 4.53, 20.59], [-4.25, 3.51, 22.08], [-4.25, 0.55, 22.11], [-5.96, 2.17, 25.14], [-5.96, 4.2, 25.17], [-4.25, 3.17, 26.66], [-4.25, 0.67, 27.55], [-5.95, 3.17, 28.43], [-5.95, 0.68, 29.31], [-4.25, 4.68, 30.86], [-4.25, 1.73, 30.77], [-2.55, 4.88, 7.69], [-2.56, 1.92, 7.7], [-0.85, 0.9, 9.19], [-0.85, 3.4, 10.09], [-2.55, 0.9, 10.96], [-2.55, 3.39, 11.85], [-0.85, 2.37, 13.34], [-0.85, 4.4, 13.37], [-2.55, 1.03, 16.4], [-2.55, 3.06, 16.43], [-0.85, 2.03, 17.92], [-0.85, 4.53, 18.82], [-2.55, 2.03, 19.69], [-2.55, 4.53, 20.59], [-0.85, 3.51, 22.08], [-0.85, 0.55, 22.11], [-2.55, 2.17, 25.14], [-2.55, 4.2, 25.17], [-0.85, 3.17, 26.66], [-0.85, 0.69, 27.55], [-2.55, 3.17, 28.43], [-2.55, 0.68, 29.31], [-0.86, 4.59, 30.75], [-0.85, 1.64, 30.91], [-16.16, 4.88, 7.69], [-16.17, 1.92, 7.7], [-14.46, 0.9, 9.19], [-14.46, 3.4, 10.09], [-16.16, 0.9, 10.96], [-16.16, 3.39, 11.85], [-14.46, 2.37, 13.34], [-14.46, 4.4, 13.37], [-16.16, 1.03, 16.4], [-16.16, 3.06, 16.43], [-14.46, 2.03, 17.92], [-14.46, 4.53, 18.82], [-16.16, 2.03, 19.69], [-16.16, 4.53, 20.59], [-14.46, 3.51, 22.08], [-14.46, 0.55, 22.11], [-16.16, 2.17, 25.14], [-16.16, 4.2, 25.17], [-14.46, 3.17, 26.66], [-14.46, 0.67, 27.55], [-16.16, 3.17, 28.43], [-16.16, 0.67, 29.32], [-14.46, 4.68, 30.9], [-14.47, 1.73, 30.79], [-7.9, 1.63, 52.79], [-6.49, 4.12, 51.82], [-9.34, 4.12, 50.67], [-6.49, 4.12, 48.64], [-9.34, 4.12, 47.53], [-7.93, 1.62, 46.43], [-9.33, 4.12, 44.38], [-7.92, 1.62, 43.27], [-6.51, 4.12, 42.17], [-7.91, 1.62, 40.12], [-6.5, 4.12, 39.01], [-9.36, 4.12, 37.87], [-6.51, 4.11, 35.85], [-9.37, 4.13, 34.73], [-7.95, 1.64, 33.68], [-3.65, 4.12, 52.79], [-2.24, 1.63, 51.82], [-5.08, 1.63, 50.67], [-2.24, 1.62, 48.64], [-5.08, 1.62, 47.53], [-3.68, 4.12, 46.43], [-5.07, 1.62, 44.38], [-3.67, 4.12, 43.27], [-2.26, 1.62, 42.17], [-3.66, 4.12, 40.12], [-2.25, 1.62, 39.01], [-5.09, 1.62, 37.88], [-2.22, 1.63, 35.83], [-5.09, 1.6, 34.75], [-3.68, 4.07, 33.64], [-16.41, 1.63, 52.79], [-15.0, 4.12, 51.82], [-0.83, 4.12, 50.67], [-15.0, 4.12, 48.64], [-0.83, 4.12, 47.53], [-16.44, 1.62, 46.43], [-0.82, 4.12, 44.38], [-16.43, 1.62, 43.27], [-15.02, 4.12, 42.17], [-16.42, 1.62, 40.12], [-15.01, 4.12, 39.01], [-0.84, 4.12, 37.86], [-14.99, 4.11, 35.82], [-0.82, 4.14, 34.71], [-16.43, 1.66, 33.54], [-12.15, 4.12, 52.79], [-10.74, 1.63, 51.82], [-13.59, 1.63, 50.67], [-10.75, 1.62, 48.64], [-13.59, 1.62, 47.53], [-12.18, 4.12, 46.43], [-13.58, 1.62, 44.38], [-12.17, 4.12, 43.27], [-10.77, 1.62, 42.17], [-12.16, 4.12, 40.12], [-10.75, 1.62, 39.01], [-13.61, 1.62, 37.86], [-10.77, 1.63, 35.83], [-13.59, 1.61, 34.71], [-12.22, 4.08, 33.52]], "largest_force_eV_per_A": 0.03}, "notes_on_the_results": {"warnings": ["In r²SCAN's narrower gaps the two crystals' bands overlap, so charge that passes between them may make the offsets too small."]}, "run_times": ["structure search with the learned potential PET-MAD and D3 (180 atoms): 186 s on 16 vCPUs (AMD EPYC).", "r²SCAN+rVV10 potentials and edges of a bulk crystal in our DFT code, 2 runs (3 to 8 atoms): 4 to 5 s each on 16 vCPUs (AMD EPYC).", "HSE06 band edges of a bulk crystal in our DFT code, 2 runs (3 to 8 atoms): 6 s each on 16 vCPUs (AMD EPYC).", "r²SCAN+rVV10 relaxation of a slab in our DFT code, 3 runs (60 to 180 atoms): 46 to 501 s each on 16 vCPUs (AMD EPYC).", "r²SCAN+rVV10 single point of a slab in our DFT code, 3 runs (60 to 180 atoms): 27 to 248 s each on 16 vCPUs (AMD EPYC)."]}